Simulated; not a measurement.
{"series": "Guests at the Σ5 (310)[001] symmetric tilt boundary of Nb (bcc)", "what_changes": "the guest", "about": "These values are gathered from the members' own records, and the series may have further members that aren't given here. A pair of members is compared in the methods that have both. The methods disagree on it if two put it in opposite orders, each by more than any stated margin, and it's otherwise too close to tell if one is within that margin. Signs are counted likewise. A percentage is null where the mean size is within the margin. Agreement between methods doesn't show that they're right.", "quantities": [{"quantity": "segregation energy, in eV: the guest's lowest form at the boundary less its lowest in the bulk, so negative where it's bound"}, {"quantity": "change in the ideal work of separation, in eV for each guest, when the boundary is parted into two free faces, with the guest in its lowest form on or just under either face", "methods_and_checks": [{"for": ["C"], "about": "r²SCAN relaxations, from a learned potential's search, with the other methods as single points on those structures, scaled to their own lattices. They're at 0 K, with one guest in a small periodic cell. In our tests on 14 cases in metals, twice the area moved the lowest segregation energy by 0.04 eV on average (6% of the mean size, and at most 0.20 eV), and the change in the work of separation by 0.05 eV on average (5% of the mean size, and at most 0.39 eV). Harder searches on other potentials found a form over 0.05 eV lower, in the bulk or at the boundary, in none of 40 random cases, and on the faces in 1 of 40. This sort passed its lab check, of the sign of a guest's effect on cohesion in metals. Most of those measurements are loose, and the size of the change is unchecked."}, {"for": ["Co"], "about": "r²SCAN relaxations, from a learned potential's search, with the other methods as single points on those structures, scaled to their own lattices. They're at 0 K, with one guest in a small periodic cell. In our tests on 14 cases in metals, twice the area moved the lowest segregation energy by 0.04 eV on average (6% of the mean size, and at most 0.20 eV), and the change in the work of separation by 0.05 eV on average (5% of the mean size, and at most 0.39 eV). Harder searches on other potentials found a form over 0.05 eV lower, in the bulk or at the boundary, in none of 40 random cases, and on the faces in 1 of 40. This sort passed its lab check, of the sign of a guest's effect on cohesion in metals. Most of those measurements are loose, and the size of the change is unchecked."}], "agreement": {"margin": 0.05, "PBEsol against r²SCAN": {"on_each_pair's_order": {"agree": 1, "disagree": 0}, "mean_difference": 0.085, "mean_absolute_difference_as_percent_of_the_mean_size": 10.8}, "RPBE against r²SCAN": {"on_each_pair's_order": {"agree": 0, "disagree": 0, "too_close_to_tell": 1}, "mean_difference": -0.065, "mean_absolute_difference_as_percent_of_the_mean_size": 8.3}}}]}